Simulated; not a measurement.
{"property": "nucleation of a metal on a surface: a small cluster, flat against heaped", "metal": "In", "atoms": 3, "substrate": "bare rutile TiO₂(110)", "series": ["In clusters on bare rutile TiO₂(110), by the number of atoms", "Clusters of 3 atoms on bare rutile TiO₂(110), by the metal", "Clusters of 3 In atoms, by the substrate"], "slab": "The slab was cut from the bulk crystal, with 3 trilayers, of which the lowest is held. Its back has split water, which stands in for the crystal below. Its cell has 126 atoms. Binding on this face swings with the number of layers. The slab's highest filled level lies in its lower half, about 0.3 eV inside the upper half's gap.", "method": "Plane-wave PAW DFT, with a dipole correction, a 2×2 k-mesh and 0.03 eV of Gaussian smearing, from which the energies are extrapolated to none. r²SCAN+rVV10 (cutoff 570 eV) chose the structures. PBEsol (510 eV) and rev-vdW-DF2 (510 eV) relaxed those again wherever they give a value, with no wider search. All are on r²SCAN+rVV10's lattice. In the DFT code each final energy had a search for lower electronic states with collinear spins, which doesn't try every magnetic order. There is no spin–orbit, zero-point or thermal term, and no vibrations were calculated. The free atom is in each method's lowest state, which needn't be the real atom's.", "search": "The learned potentials PET-MAD-S v1.6.0 and PET-OMat-S v1.0.0 (with D3) and a third one relaxed 390 random, grown and altered starts, and any that split or came within 4.3 Å of its periodic image was dropped. r²SCAN+rVV10 at 450 eV on a 1×1 k-mesh shifted off Γ began to relax 17 of their low structures, and went on with 5, of which 2 had the full settings. A potential also chose some of the relaxations' steps, but every structure here ends on DFT's own forces (at most 0.06 eV/Å, or 0.08 in the other relaxed methods).", "definitions": "A cluster is heaped if an atom sits on top of others, or stands over 1.2 Å above one and clearly further from the slab, so an upright one counts. Any other is called flat, and can be tilted, puckered or even three-dimensional. Either may be a saddle. One under which a bond of the slab has parted counts apart, as reacted. Reactions, alloying and defects weren't searched for. But for their difference, the energies are of the lower of flat and heaped, and a positive binding is a gain.", "known_errors": "This method missed our own marks against measurements. In r²SCAN+rVV10, dimers' binding on metals had a median error of 47% (0.09 eV; always guessing the measured median gives 34%), too strong in 6 of 14, with the right sign in 10 of 11 changes over 0.1 eV. Lone atoms' binding, nearly all on metals, had a median error of 26% (0.53 eV; always guessing the measured median gives 15%), too strong in 21 of 26, with the right sign in 48 of 62 changes over 0.1 eV. Whether the flat cluster of six is the lower gave the observed wetting in 50 of 59 pairs, and wrongly said 'wets' in 9 and 'does not wet' in 0, while guessing that metals alone are wetted gets 50. No nitride, silica or passivated face was among these. A search of twice the effort from another seed, on 25 random pairs of this sort, ended over 0.1 eV lower for 8 of 129 structures and as much higher for 1 (by at most 1.2 eV, or 11% of that one's binding against free atoms). It found 6 forms that the first hadn't, and missed 3. With a denser mesh (and a metal one layer thicker) or a wider sheet, the binding per atom of 12 clusters of four against free atoms moved by at most 0.09 eV (2%). Heaped less flat moved by at most 0.11 eV (10% of its mean size), but for one case whose new search missed the lowest heap, by 2.0 eV.", "doubts": ["Some of these results are doubtful; see the notes after them."], "energies_eV": {"heaped less flat, for the whole cluster (positive if flat is lower)": {"r²SCAN+rVV10": 0.62, "PBEsol": 0.47}, "binding per atom, against lone adatoms": {"r²SCAN+rVV10": -0.25, "PBEsol": -0.28}, "binding of the last atom, against a lone adatom": {"r²SCAN+rVV10": -0.4, "PBEsol": -0.45}, "binding per atom, against free atoms": {"r²SCAN+rVV10": 2.47, "PBEsol": 2.4}}, "agreement_on_the_sign": {"heaped less flat, for the whole cluster (positive if flat is lower)": "all 2 methods agree", "binding per atom, against lone adatoms": "all 2 methods agree"}, "changes_of_form": ["In rev-vdW-DF2 the flat cluster fell apart."], "structures_in_r²SCAN+rVV10": {"surface_cell_ang": [[10.97, 0.0], [3.31, 10.46]], "flat": {"shape": "planar", "raised_atoms": 0, "distances_between_neighbours_ang": [3.89, 3.89], "each_atom's_nearest_in_the_slab_ang": ["O 2.37, O 2.37, O 2.46", "O 2.31, O 2.38, O 2.53", "O 2.30, O 2.38, O 2.55"], "heights_over_the_clean_slab's_highest_atom_but_H_ang": [1.4, 1.46, 1.44], "largest_move_of_a_slab_atom_but_H_ang": 0.28, "bader_charge_e": 2.29, "atoms'_Hirshfeld_moments_muB": [0.0, 0.0, 0.0], "moment_of_the_cell_muB": 1.6, "work_function_eV": 4.02, "binding_within_the_cluster_lifted_off_and_frozen_eV": 1.78, "binding_of_that_frozen_cluster_to_the_slab_eV": 5.62, "distance_to_its_periodic_image_ang": 7.1, "atoms_from_its_middle_ang": ["In -1.00 1.37 -0.04", "In -1.88 -2.41 0.03", "In 2.88 1.04 0.01"], "nearest_slab_atoms_ang": ["O 3.30 2.80 -1.41", "O -3.69 -2.29 -1.40", "O -1.38 -0.55 -1.36", "O 0.95 1.14 -1.37", "O -1.42 1.93 -2.40", "O -1.38 -3.04 -2.38", "O 3.34 0.38 -2.41", "Ti -0.09 0.13 -2.63", "Ti -2.68 -1.39 -2.74", "Ti 2.12 2.15 -2.74"]}, "heaped": {"shape": "planar", "raised_atoms": 1, "distances_between_neighbours_ang": [3.09, 3.09], "each_atom's_nearest_in_the_slab_ang": ["O 2.17, O 2.17, O 2.33", "O 4.73", "O 2.17, O 2.17, O 2.33"], "heights_over_the_clean_slab's_highest_atom_but_H_ang": [1.18, 3.56, 1.18], "largest_move_of_a_slab_atom_but_H_ang": 0.39, "bader_charge_e": 2.14, "atoms'_Hirshfeld_moments_muB": [0.0, 0.0, 0.0], "moment_of_the_cell_muB": -1.6, "work_function_eV": 3.37, "binding_within_the_cluster_lifted_off_and_frozen_eV": 3.02, "binding_of_that_frozen_cluster_to_the_slab_eV": 3.75, "distance_to_its_periodic_image_ang": 9.0, "atoms_from_its_middle_ang": ["In -1.17 1.60 -0.79", "In 0.00 0.00 1.58", "In 1.17 -1.60 -0.79"], "nearest_slab_atoms_ang": ["O 0.77 -3.40 -1.93", "O -3.01 1.76 -1.93", "O 3.02 -1.75 -1.93", "O -0.76 3.41 -1.93", "O -0.72 0.99 -2.99", "O 0.73 -0.98 -3.00", "Ti 2.01 -2.74 -3.39", "Ti -2.00 2.74 -3.39"]}}, "lone_adatom": {"binding_against_the_free_atom_eV": {"r²SCAN+rVV10": 2.72, "PBEsol": 2.68, "rev-vdW-DF2": 2.68}, "in_r²SCAN+rVV10": {"each_atom's_nearest_in_the_slab_ang": ["O 2.29, O 2.29"], "heights_over_the_clean_slab's_highest_atom_but_H_ang": [1.82], "largest_move_of_a_slab_atom_but_H_ang": 0.25, "bader_charge_e": 0.8, "atoms'_Hirshfeld_moments_muB": [0.0], "moment_of_the_cell_muB": 0.0, "work_function_eV": 4.33}}, "free_atom's_unpaired_electrons": {"r²SCAN+rVV10": 1.0, "PBEsol": 1.0, "rev-vdW-DF2": 1.0, "HSE06+D3(BJ)": 1.0}, "clean_slab_in_r²SCAN+rVV10": {"band_edges_from_the_vacuum_on_a_2x2_mesh_through_Gamma_eV": [-7.53, -5.3]}, "other_runs": "Those of the lone adatom, the clean slab and the other references are in this pair's record of two atoms, and each smaller cluster's in its own.", "notes_on_the_results": {"doubts": ["The program questioned the state or energy of the lone adatom in HSE06+D3(BJ) (excitonic_instability), the flat cluster of 2 in PBEsol (unconfirmed_state), the flat cluster of 2 in HSE06+D3(BJ) (excitonic_instability) and the flat cluster in PBEsol (unconfirmed_state)."]}, "run_times": ["relaxations with a learned potential, and not DFT, 4 runs (129 atoms): 2 to 26 s each on one shared H100.", "search for a cluster's structures on the learned potential PET-MAD-S v1.6.0 (129 atoms): 1,048 s on 8 vCPUs (AMD EPYC).", "search for a cluster's structures on the learned potential PET-OMat-S v1.0.0 (129 atoms): 890 s on 8 vCPUs (AMD EPYC).", "r²SCAN+rVV10 points of a first look at a cluster, in the DFT code, 7 runs (129 atoms): 12 to 15 s each on one H100.", "r²SCAN+rVV10 points of a first look at a cluster (first steps chosen on PET-MAD-S v1.6.0, corrected to them), in the DFT code, 4 runs (129 atoms): 24 to 39 s each on one H100.", "r²SCAN+rVV10 points of a first look at a cluster (first steps chosen on PET-OMat-S v1.0.0, corrected to them), in the DFT code, 6 runs (129 atoms): 21 to 25 s each on one H100.", "r²SCAN+rVV10 points that relax a cluster (first steps chosen on PET-OMat-S v1.0.0, corrected to them), in the DFT code, 2 runs (129 atoms): 26 to 28 s each on one H100.", "r²SCAN+rVV10 points that relax a cluster (first steps chosen on PET-MAD-S v1.6.0, corrected to them), in the DFT code, 3 runs (129 atoms): 18 to 29 s each on one H100.", "r²SCAN+rVV10 points that relax a cluster, with the search for lower states (first steps chosen on PET-OMat-S v1.0.0, corrected to them), in the DFT code (129 atoms): 123 s on one H100.", "r²SCAN+rVV10 points that relax a cluster, with the search for lower states (first steps chosen on PET-MAD-S v1.6.0, corrected to them), in the DFT code (129 atoms): 105 s on one H100.", "PBEsol points that relax a cluster, with the search for lower states (first steps chosen on PET-OMat-S v1.0.0, corrected to them), in the DFT code (129 atoms): 61 s on one H100.", "rev-vdW-DF2 points that relax a cluster, with the search for lower states (first steps chosen on PET-OMat-S v1.0.0, corrected to them), in the DFT code (129 atoms): 54 s on one H100.", "r²SCAN+rVV10 single points of a cluster lifted off its slab, with the search for lower states, in the DFT code, 2 runs (3 atoms): 11 to 13 s each on one H100.", "PBEsol points that relax a cluster, with the search for lower states (first steps chosen on PET-MAD-S v1.6.0, corrected to them), in the DFT code (129 atoms): 71 s on one H100.", "rev-vdW-DF2 points that relax a cluster, with the search for lower states (first steps chosen on PET-MAD-S v1.6.0, corrected to them), in the DFT code (129 atoms): 76 s on one H100."]}